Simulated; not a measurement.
{"formula": "LiSr3PtO6", "space_group": "R-3c", "property": "Bader charges", "method": {"name": "r²SCAN, with Bader's analysis of the density", "program": "our DFT code", "known_error": "In our tests on over 100 crystals, our DFT code's and VASP's mean charges of an element differed by 0.01 e in the median, and by about 0.3 e at most, in perchlorates, where our DFT code's match a calculation with all the electrons."}, "notes": ["A Bader charge is not an oxidation state: in a salt it's usually smaller, and in an alloy it also counts how the atoms share the space.", "Our own script averages the atoms' charges, and gives any maximum of the density on a bond between two like atoms of a non-metal or metalloid to those atoms.", "Electrons between the atoms, as in an electride, count as an atom's unless the density has a maximum there.", "The values leave out spin–orbit coupling.", "The remaining notes are on the crystal's structure and ground state.", "Without a U, r²SCAN can turn an insulating oxide or halide with moments into a metal.", "The magnetic orders were compared without spin–orbit coupling, which is strong on Pt, and can change which is lowest.", "r²SCAN can give a metal moments that are too large, or that the real one lacks, and can choose the wrong order."], "caution": "The crystal's structure or ground state is in some doubt; see the notes after the results.", "structure": {"cell": {"a": 9.626, "c": 11.153}, "sites": [["Li", "6a", 0, 0, 0.25], ["Sr", "18e", 0.36, 0, 0.25], ["Pt", "6b", 0, 0, 0], ["O", "36f", 0.0215, 0.1756, 0.3932]], "relaxed_in": "r²SCAN", "starting_structure": "a guess, made by putting other elements into another crystal's structure, and relaxing or resizing it with learned potentials"}, "values": {"mean_charges_e": {"Li": 0.91, "Sr": 1.59, "Pt": 1.68, "O": -1.23}, "mean_basin_volumes_Å3": {"Li": 3.5, "Sr": 16.1, "Pt": 11.3, "O": 14.4}}, "ground_state": {"method": "r²SCAN", "program": "our DFT code", "energy_above_hull_meV_per_atom": 0, "magnetic_order": "ferromagnetic"}, "notes_on_the_results": {"notes": ["The remaining notes are on the crystal's structure and ground state.", "The Pt ions lie on a symmetry axis and, by a rough count from the net moment, may have their d level partly filled. Uniform strains that split it led to no clearly lower state, but no run started from a Jahn–Teller distortion that alternates from ion to ion. So r²SCAN could have missed a gap that needs such a distortion, or an order of the orbitals or charges.", "The ground state's Fermi level lies about 0.3 eV below a gap of about 2.9 eV, with 2 holes between them for every 22 atoms.", "Spin–orbit coupling takes the ground state's largest spin moment from 0.32 to 0.19 μB."]}, "run_times": {"this_property": ["Our DFT code, r²SCAN single point with Bader charges (22 atoms, 8×8×8 k-mesh, spin-polarised): 78 s on 16 vCPUs (Intel Xeon)."]}}